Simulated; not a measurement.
{"reaction": "SiBr3I + HI → SiBr2I2 + HBr", "what": "Protolysis in the gas: the I of HI takes the place of Br on Si, and that leaves with its H.", "about": "One reaction of two uncharged molecules in the gas. The first is a precursor for atomic layer or chemical vapour deposition, a fragment of one or the product of its earlier exchanges, and the other a co-reactant, etchant, by-product or radical that it may meet. Such reactions run where doses overlap, and are only analogues of those on a surface. The reaction was listed by rule, so the same pair may react faster in another way, and its molecules may never have been made. Each is taken as a monomer, though some, such as BH3 and many of Al's, dimerise. Formulas show which atoms are joined, and no multiple bonds.", "method": {"program": "PySCF 2.15.1, in Gaussian basis sets with density fitting. Elements beyond Kr have scalar-relativistic core potentials, and lighter ones no relativity.", "search": "The learned potential OrbMol-v2 searched each molecule's shapes, conformers and spins. It sought the path from random guesses with the bonds half made, and by drawing the free molecules together, and followed each saddle down on both sides. Isomers of one complex are taken to interconvert freely.", "structures": "The lowest few forms of each molecule and the lowest path's saddles were relaxed in ωB97X-D3(BJ), in def2-TZVP with def2-SVP on C and H. So were that path's intermediates, and the reactants' complex and the deepest one where the potential binds them by over 34 kJ/mol, in one whole spin. That functional also gave the harmonic vibrations (by finite differences), the dipoles, the Mayer bond orders and the Hirshfeld charges, whose free atoms are spherical, spin-restricted Hartree–Fock ones.", "energies": "Single points on those structures in def2-TZVPD, with no counterpoise correction. ωB97M-V is the main method, and each molecule has the spin that is lowest in it. Open shells are unrestricted, and so is a singlet saddle, pair's complex or molecule with a partly filled d shell, where ωB97X-D3(BJ) finds that lower. Those states were tested for stability only in that functional, from which the others start. The d⁰ molecules of Cr, Ru and Os were tested too, unless a doubt says otherwise, but are taken as open shells only where all four functionals prefer that by 8 kJ/mol or more, since exact exchange favours it. Other singlet molecules are restricted and untested. r²SCAN has no exact exchange, and usually puts barriers too low. Spin–orbit coupling is left out, but for the levels of free O, OH and halogen atoms, which are from separate first-order PBE0 runs in our DFT code.", "CCSD(T)": "On restricted Hartree–Fock orbitals with a frozen core, in def2-TZVPP, plus MP2's change on going to def2-QZVPP. It isn't extrapolated to a complete basis. Transition metals' outer s and p shells, and the d shells of Ga to Br and In to I, are correlated in these valence bases with no counterpoise correction, which overbinds their saddles and complexes (by up to 26 kJ/mol, or 39%, in a few tests in MP2).", "thermal_terms": "Ideal gases at 1 bar, of rigid rotors with unscaled harmonic vibrations, each in one conformer. The entropy of modes under about 100 cm⁻¹ is damped by Grimme's formula. All the methods share these terms.", "rates": "Transition-state theory from the free reactants over each saddle, with Eckart's tunnelling. That is in series with their meeting, as hard spheres 5 Å across, and with the products' parting, by detailed balance with such a meeting (or for a single product, with its falling apart at kT/h). They're forward rates, in the limit of high pressure, with any complex in a steady state. An error of 10 kJ/mol changes one eightfold at 300 °C. The shared entropies' error can be tenfold too, and isn't in the spread."}, "known_errors": ["Against measurements on small molecules, ωB97M-V missed three of our five marks. Its reaction enthalpies are off by 7 kJ/mol on average (8%) in 27 cases with no transition metal, which passed, and by 20 (24%) in 14 with one, which missed. Its 16 rates of abstraction are off threefold on average, which passed. Its 12 other rates are off twentyfold, and their changes between like cases by 106%, which missed. The worst are its only two of transition metals: Ti(NMe2)4 with NH3 is ten million times too slow, for no known reason, and Fe(CO)4 with H2, which changes spin, 20,000 times too fast. Its 20 activation energies are off by 7 kJ/mol (42%), which missed. In that order CCSD(T), which lacks that Ti case, is off by 6%, 16%, elevenfold, eightfold and 21%. Four more cases have no calculated rate. Nearly all the rates are of silanes and germanes, and none is of Mo, W, Ru, Rh or Ir, nor of an exchange between centres, a silylation, an addition to an oxo or a transfer of O.", "In 47 random cases with a rate, most of them small, a separate search from other random starts gave one over ten times higher in 1 (2%), by 300,000 times, and over ten times lower in 2.", "DFT refines only the potential's lowest saddle for a stage, unless that fails. "], "molecules": {"SiBr3I": {"spin": "singlet", "reacting_bonds": ["Si–Br 2.18 Å, order 1.25"], "charges_e": ["Si +0.23"], "dipole_D": 0.38, "symmetry_number": 3}, "HI": {"spin": "singlet", "reacting_bonds": ["H–I 1.61 Å, order 0.99"], "dipole_D": 0.51, "symmetry_number": 1}, "SiBr2I2": {"spin": "singlet", "reacting_bonds": ["Si–I 2.39 Å, order 1.24"], "charges_e": ["Si +0.20"], "dipole_D": 0.43, "symmetry_number": 2}, "HBr": {"spin": "singlet", "reacting_bonds": ["H–Br 1.42 Å, order 0.99"], "dipole_D": 0.95, "symmetry_number": 1}}, "reaction_enthalpy_at_298_K_kJ_mol": {"ωB97M-V": 12.1, "PW6B95-D3(BJ)": 8.6, "PBE0-D3(BJ)": 7.6, "r²SCAN-D4": 11.0, "CCSD(T)": 8.9, "range": "4.5 kJ/mol, 47% of their mean size", "signs": "agree"}, "of_which_zero_point_kJ_mol": 1.2, "reaction_entropy_at_298_K_J_mol_K": 2.1, "ωB97M-V_reaction_free_energy_at_1_bar_kJ_mol": {"100 °C": 11.4, "200 °C": 11.4, "300 °C": 11.4, "400 °C": 11.4}, "paths": [{"whole_spin": "singlet", "tries": 192, "path": "The lowest found. A lower one may exist.", "stages": [{"saddle_between": "the reactants' complex and the products' complex, by descents in DFT", "imaginary_mode_cm-1": "445i", "enthalpy_over_the_free_reactants_at_298_K_kJ_mol": {"ωB97M-V": 177.8, "PW6B95-D3(BJ)": 158.2, "PBE0-D3(BJ)": 148.6, "r²SCAN-D4": 153.6, "CCSD(T)": 173.5, "range": "29.2 kJ/mol, 18% of their mean size", "signs": "agree"}, "of_which_zero_point_kJ_mol": -1.4, "entropy_at_298_K_J_mol_K": -138.6, "parting": ["Si–Br 2.47 Å, order 0.71", "H–I 2.05 Å, order 0.32"], "forming": ["Si–I 2.71 Å, order 0.74", "H–Br 1.55 Å, order 0.65"], "other_bonds_between_the_two": ["Br–I 3.31 Å, order 0.13"], "charge_on_the_first_reactants_atoms_e": 0.03, "structure_Å": "Br 0.00 0.00 0.00; Si -0.89 -1.55 1.70; Br -2.88 -2.46 1.41; Br 0.30 -3.14 0.60; I 0.25 -1.74 3.82; I -2.05 0.77 2.48; H -0.86 1.00 0.82"}]}], "rates": {"°C": [100, 200, 300, 400], "log10_rate_constant_cm3_per_molecule_and_s": {"ωB97M-V": [-38.5, -33.1, -29.6, -27.1], "PW6B95-D3(BJ)": [-35.8, -31.0, -27.8, -25.5], "PBE0-D3(BJ)": [-34.4, -29.9, -26.9, -24.8], "r²SCAN-D4": [-35.1, -30.5, -27.4, -25.2], "CCSD(T)": [-37.9, -32.7, -29.2, -26.7], "range": [4.1, 3.2, 2.7, 2.3]}, "ωB97M-V_log10_chance_per_collision": [-28.9, -23.5, -20.0, -17.5], "ωB97M-V_limited_at_300_°C_by": "a saddle", "ωB97M-V_tunnelling_factor_at_the_highest_saddle": [1.1, 1.1, 1.1, 1.0]}, "run_times": ["search over shapes, conformers and spins, with the learned potential OrbMol-v2, 4 runs (2 to 5 atoms): 7 to 19 s each on 4 vCPUs (AMD EPYC, Intel Xeon).", "ωB97X-D3(BJ) relaxations and vibrations, and single points in four functionals, in PySCF, 2 runs (5 atoms): 256 to 358 s each on 8 vCPUs (AMD EPYC).", "ωB97X-D3(BJ) relaxations and vibrations, and single points in four functionals, in PySCF, 2 runs (2 atoms): 10 to 11 s each on 4 vCPUs (AMD EPYC).", "search for a reaction's path, with the learned potential OrbMol-v2, 2 runs (7 atoms): 132 to 175 s each on 16 vCPUs (AMD EPYC).", "ωB97X-D3(BJ) saddle search and vibrations, and single points in four functionals, in PySCF (7 atoms): 3,127 s on 8 vCPUs (AMD EPYC).", "CCSD(T) in a triple-zeta basis, and MP2 in that and a quadruple-zeta one, in PySCF (7 atoms): 1,551 s on 32 vCPUs (AMD EPYC).", "CCSD(T) in a triple-zeta basis, and MP2 in that and a quadruple-zeta one, in PySCF, 2 runs (5 atoms): 571 to 1,000 s each on 16 vCPUs (AMD EPYC).", "CCSD(T) in a triple-zeta basis, and MP2 in that and a quadruple-zeta one, in PySCF, 2 runs (2 atoms): 5 to 6 s each on 4 vCPUs (AMD EPYC)."]}